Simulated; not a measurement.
{"series": "Pairs of a vacancy of Zn with a defect on a site of O in wurtzite ZnO, at the charge +1", "what_changes": "the partner", "about": "These values are gathered from the members' own records, and the series may have further members that aren't given here. A pair of members is compared in the methods that have both. The methods disagree on it if two put it in opposite orders, each by more than any stated margin, and it's otherwise too close to tell if one is within that margin. Signs are counted likewise. A percentage is null where the mean size is within the margin. Agreement between methods doesn't show that they're right.", "quantities": [{"quantity": "the relaxation volume with the Fermi level tied to the conduction band's edge, in Å³", "methods_and_checks": ["Plane-wave PAW DFT, from supercells' stresses, with each method on its own lattice. Against measurements, and as a share of their mean size, HSE06 missed the volumes of 12 dopants in Si, Ge, GaAs and diamond by 20% on average, the pressure shifts of 16 levels in Si, Ge, GaAs and InP by 19%, and the traceless dipoles of 6 defects in Si and diamond by 26%, with every clear sign right. Most of those levels' shifts are largely the band's own. No other host was checked, and so no oxide or nitride."], "members": [{"member": "F on a site of O", "HSE06": 11.3, "DD-r²SCAN": 10.8, "HSEsol": 9.4}, {"member": "N on a site of O", "HSE06": 16.9, "DD-r²SCAN": 15.4, "r²SCAN": 14.2}, {"member": "S on a site of O", "HSE06": 12.1, "DD-r²SCAN": 10.2, "r²SCAN": 10.2}, {"member": "a vacancy of O", "HSE06": 14.0, "DD-r²SCAN": 13.2, "HSEsol": 12.6}], "agreement": {"margin": 0.7, "all methods": {"on_each_member's_sign": {"agree": 4, "disagree": 0}, "on_each_pair's_order": {"agree": 5, "disagree": 0, "too_close_to_tell": 1}}, "DD-r²SCAN against HSE06": {"on_each_member's_sign": {"agree": 4, "disagree": 0}, "on_each_pair's_order": {"agree": 5, "disagree": 0, "too_close_to_tell": 1}, "mean_difference": -1.17, "mean_absolute_difference_as_percent_of_the_mean_size": 8.7, "mean_absolute_difference_in_changes_between_members_as_percent_of_their_mean_size": 26.2}, "HSEsol against HSE06": {"on_each_member's_sign": {"agree": 2, "disagree": 0}, "on_each_pair's_order": {"agree": 1, "disagree": 0}, "mean_difference": -1.65, "mean_absolute_difference_as_percent_of_the_mean_size": 13.0, "mean_absolute_difference_in_changes_between_members_as_percent_of_their_mean_size": 18.5}, "r²SCAN against HSE06": {"on_each_member's_sign": {"agree": 2, "disagree": 0}, "on_each_pair's_order": {"agree": 1, "disagree": 0}, "mean_difference": -2.3, "mean_absolute_difference_as_percent_of_the_mean_size": 15.9, "mean_absolute_difference_in_changes_between_members_as_percent_of_their_mean_size": 16.7}}}]}